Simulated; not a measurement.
{"material": "Cmcm ScGe(001) on P-3m1 Pr₂O₂Se(0001)", "family": "metals on semiconductors and insulators", "design": {"substrate": "Pr2O2Se", "film": "ScGe", "fit": 1}, "method": "One abrupt interface between two stoichiometric slabs in vacuum, at 0 K, with the film strained to the substrate. Indices are on the axes of each space group's standard setting. Each crystal was relaxed beforehand in r²SCAN+rVV10 in VASP. The learned potential PET-MAD ranked its faces and endings, and with D3 chose the arrangement, and but for magnetic metals and some other magnets set the film's thinning and inner displacements and each slab's far face, which DFT holds as they are. r²SCAN+rVV10 in our DFT code (PAW, 480 eV, dipole correction) relaxed up to 6 Å on each side of the interface, and the same atoms of each slab alone, for up to three pairs of endings. The values are those of the pair with the highest work of separation less the cost of its two cuts, which is the potential's less what the bare slabs gain in DFT. Band edges are those of the unstrained bulk crystals in HSE06, plus any spin–orbit shift from r²SCAN in VASP, lined up by the atoms' potentials in each slab's middle, and followed to the interface along any field there.", "check_against_measurements": {"summary": "The barriers were compared with published measurements on 249 pairs, whatever face was measured and with a pair's two barriers related by its measured gap, and were 0.45 eV off for electrons and 0.53 for holes (root mean square), with the largest misses on wide gaps. Their differences between two substrates under one metal beat predicting none, though for electrons only narrowly without the gaps of over 5 eV, but those between two metals on one substrate didn't: they were 0.44 eV off against 0.38, though 70% of those measured at 0.2 eV or more had the right sign. The works were compared with those of 62 pairs, mostly from liquid drops on ceramics or glass and then raised by 28% (the median by which the solid metals' calculated surface energies exceed their liquids' measured surface tensions), and were 0.76 J/m² too high on average, most of all on nitrides, SiC and diamond, and their differences were worse than predicting none (1.04 against 0.54 J/m²). The dipole is unchecked. Where two metals' barriers were calculated to differ by 0.65 eV or more, the measured difference was typically a third of that, so a ranking of metals is the calculation's, and may not hold in real contacts. The 25 electron barriers that were calculated at 0.6 eV or less, with 1.5 eV or more for holes, were 0.5 eV too low on average. About a fifth of the library was added after this comparison: most of its magnets, ordered alloys and semimetals, every crystal of over 24 atoms, and those with Pr, Nd or a noble gas. Eleven electron barriers with those metals, seven of them Cr's, were then 0.77 eV off, or 0.43 without Cr on BN, which was 2.2 eV too low. Three more were stopped unfinished.", "properties": {"electron barrier": {"bar": "missed, with an error in a change of substrate of 0.63 eV, against a bar of 0.40 and 1.31 for predicting no change", "least_change_taken_as_resolved": "0.65 eV"}, "hole barrier": {"bar": "missed, with an error in a change of substrate of 0.80 eV, against a bar of 0.40 and 1.71 for predicting no change", "least_change_taken_as_resolved": "0.8 eV"}}, "failed": {"a barrier's change between two metals on one substrate": "an error of 0.44 eV, against a bar of 0.40 and 0.38 for predicting no change", "work of separation": "an error in a change of 1.04 J/m², against a bar of 0.45 and 0.54 for predicting no change"}}, "known_limit": "Against measurements of liquid metals on crystals with a gap, this method's works of separation did worse than predicting no change. They are those of ideal, clean faces, and can be many times the measured ones, above all on diamond, SiC and nitrides.", "warnings": ["The 4f electrons of Pr are held in the core, as for a trivalent atom, by pslibrary's PAW files with an added f projector that was set by agreement with VASP.", "In real Pr₂O₂Se, 4f levels can lie inside this gap, which may then be narrower, and neither code has them.", "Nothing tests how far the two crystals would react in time, or whether this interface could be grown. Other faces, endings or oxygen contents can give very different values."], "substrate": {"formula": "Pr2O2Se", "space_group": "P-3m1", "lattice_lengths_A": [4.028, 4.028, 7.082], "face": "(0001)", "cells_in_the_ending": 1, "outer_planes_before_relaxing": "O, Pr at 0.6 Å, Se at 2.7 Å", "on_the_relaxed_bare_face": "each element's outermost atom lies at a depth of 0.0 Å for O, 0.6 Å for Pr and 2.6 Å for Se", "hse06_gap_eV": 3.0, "r2scan_rvv10_gap_without_spin_orbit_coupling_eV": 2.47, "spin_orbit_coupling_included": true, "bare_ionisation_energy_eV": 4.86, "bare_electron_affinity_eV": 1.86}, "film": {"formula": "ScGe", "space_group": "Cmcm", "lattice_lengths_A": [4.009, 10.064, 3.758], "face": "(001)", "cells_in_the_ending": 1, "outer_planes_before_relaxing": "ScGe, ScGe at 1.9 Å", "on_the_relaxed_bare_face": "each element's outermost atom lies at a depth of 0.0 Å for Ge and 0.2 Å for Sc", "note": "The lattice lengths are the unstrained crystal's, and the bare levels the strained film's.", "bare_work_function_eV": 3.77}, "fit": "4 cells of ScGe(001) on 6 of Pr₂O₂Se(0001), with [100] along [11-20], in 84.3 Å² and 146 atoms; the film is strained by +4.0% and +0.5% in the plane and −0.6% along its normal", "values": {"electron_barrier_eV": 1.03, "hole_barrier_eV": 1.97, "work_of_separation_J_per_m2": 1.38, "shortest_distance_across_A": 1.98, "interface_dipole_eV": 0.89}, "standard_errors": {}, "definitions": {"electron_barrier_eV": "The substrate's conduction edge less the Fermi level.", "hole_barrier_eV": "The Fermi level less the substrate's valence edge.", "work_of_separation_J_per_m2": "The energy to part the interface into two relaxed slabs, with the film still strained.", "shortest_distance_across_A": "The shortest distance between an atom of the substrate and one of the film.", "interface_dipole_eV": "How far joining raises the film's levels against the substrate's, from where a common vacuum level puts them."}, "search": ["the learned potential PET-MAD, with D3's dispersion, relaxed 32 placings, and has a work of separation of 1.46 J/m² for this one", "Pr₂O₂Se ends, before relaxing and in one cell of its face, in O, Pr at 0.6 Å, Se at 2.7 Å", "ScGe ends, before relaxing and in one cell of its face, in ScGe, ScGe at 1.9 Å", "the potential has no spin, and was given La in place of Pr"], "other_endings": [], "bonding": "shortest distance across 1.98 Å (Sc–O, the film's atom first); contacts within 1.17 times their covalent radii and 0.7 Å of both atoms' shortest: Sc–O 4.7 per nm² at 1.98–2.02 Å, Ge–Pr 7.1 per nm² at 3.09–3.41 Å", "structure": {"cell_A": [[4.028, 0.0, 0.0], [0.0, 20.932, 0.0], [0.0, 0.0, 48.0]], "symbols": "O Pr Se Pr O O Pr Se Pr O O Pr Se Pr O O Pr Se Pr O O Pr Se Pr O O Pr Se Pr O O Pr Se Pr O O Pr Se Pr O O Pr Se Pr O O Pr Se Pr O O Pr Se Pr O O Pr Se Pr O O Pr Se Pr O O Pr Se Pr O O Pr Se Pr O O Pr Se Pr O O Pr Se Pr O O Pr Se Pr O Sc Ge Sc Ge Sc Ge Sc Ge Sc Ge Sc Ge Sc Ge Sc Ge Sc Ge Sc Ge Sc Ge Sc Ge Sc Ge Sc Ge Sc Ge Sc Ge Sc Ge Sc Ge Sc Ge Sc Ge Sc Ge Sc Ge Sc Ge Sc Ge Sc Ge Sc Ge Sc Ge Sc Ge", "substrate_atoms": 90, "positions_from_the_learned_potential_A": [[4.03, 2.32, 7.38], [2.01, 1.16, 7.95], [4.03, 0.0, 10.04], [4.03, 2.33, 12.13], [2.01, 1.16, 12.74], [4.03, 2.33, 14.52], [2.01, 1.16, 15.14], [0.0, 0.0, 17.17], [4.03, 2.33, 19.21], [2.01, 1.16, 19.83], [4.03, 2.33, 21.6], [2.01, 1.16, 22.24], [4.02, 0.12, 24.35], [3.64, 2.34, 26.74], [1.5, 0.86, 27.36], [2.01, 5.81, 7.38], [4.03, 4.65, 7.95], [2.01, 3.49, 10.04], [2.01, 5.81, 12.13], [-0.0, 4.65, 12.74], [2.01, 5.81, 14.52], [-0.0, 4.65, 15.14], [2.01, 3.49, 17.17], [2.01, 5.81, 19.21], [-0.0, 4.65, 19.83], [2.01, 5.81, 21.6], [4.01, 4.64, 22.21], [1.77, 3.37, 24.58], [1.65, 5.88, 26.24], [3.61, 5.14, 27.3], [4.03, 9.3, 7.38], [2.01, 8.14, 7.95], [4.03, 6.98, 10.04], [4.03, 9.3, 12.13], [2.01, 8.14, 12.74], [4.03, 9.3, 14.52], [2.01, 8.14, 15.14], [4.03, 6.98, 17.17], [4.03, 9.3, 19.21], [2.01, 8.14, 19.83], [4.03, 9.3, 21.6], [1.98, 8.16, 22.21], [3.85, 6.92, 24.17], [3.9, 9.18, 26.24], [1.83, 8.06, 26.57], [2.01, 12.79, 7.38], [4.03, 11.63, 7.95], [2.01, 10.47, 10.04], [2.01, 12.79, 12.13], [4.03, 11.63, 12.74], [2.01, 12.79, 14.52], [4.03, 11.63, 15.14], [2.01, 10.47, 17.17], [2.01, 12.79, 19.21], [4.03, 11.63, 19.83], [2.01, 12.79, 21.6], [4.03, 11.63, 22.24], [2.02, 10.59, 24.35], [2.42, 12.82, 26.75], [0.5, 11.34, 27.36], [4.03, 16.28, 7.38], [2.01, 15.12, 7.95], [4.03, 13.96, 10.04], [4.03, 16.28, 12.13], [2.01, 15.12, 12.74], [4.03, 16.28, 14.52], [2.01, 15.12, 15.14], [4.03, 13.95, 17.17], [4.03, 16.28, 19.21], [2.01, 15.12, 19.83], [4.03, 16.28, 21.6], [2.03, 15.11, 22.22], [0.24, 13.84, 24.57], [0.37, 16.34, 26.24], [2.44, 15.56, 27.29], [2.01, 19.77, 7.38], [4.03, 18.61, 7.95], [2.01, 17.45, 10.04], [2.01, 19.77, 12.13], [4.03, 18.61, 12.74], [2.01, 19.77, 14.52], [4.03, 18.61, 15.14], [2.01, 17.44, 17.17], [2.01, 19.77, 19.21], [4.03, 18.61, 19.83], [2.01, 19.77, 21.6], [0.03, 18.62, 22.21], [2.19, 17.39, 24.17], [2.14, 19.65, 26.24], [0.18, 18.52, 26.57], [1.01, 10.59, 40.44], [1.01, 13.82, 40.62], [3.02, 13.07, 38.69], [3.02, 10.17, 38.62], [1.01, 10.64, 36.75], [1.01, 13.48, 36.76], [3.02, 12.98, 34.9], [3.02, 10.12, 34.9], [0.97, 10.63, 33.07], [0.94, 13.49, 33.05], [2.87, 13.0, 31.17], [2.93, 10.15, 31.18], [0.82, 10.69, 29.26], [0.74, 13.63, 29.29], [1.01, 0.13, 40.44], [1.01, 3.35, 40.62], [3.02, 2.61, 38.69], [3.02, 20.63, 38.62], [1.01, 0.17, 36.75], [1.01, 3.02, 36.76], [3.02, 2.51, 34.9], [3.02, 20.58, 34.9], [1.04, 0.17, 33.07], [1.07, 3.03, 33.05], [3.17, 2.53, 31.16], [3.11, 20.61, 31.18], [1.19, 0.22, 29.26], [1.29, 3.17, 29.28], [3.02, 5.36, 40.44], [3.02, 8.59, 40.62], [1.01, 7.84, 38.69], [1.0, 4.94, 38.62], [3.02, 5.4, 36.75], [3.02, 8.25, 36.76], [1.01, 7.74, 34.9], [1.01, 4.88, 34.9], [3.07, 5.39, 33.05], [3.03, 8.25, 33.03], [1.01, 7.81, 31.12], [1.14, 4.91, 31.14], [3.27, 5.27, 29.25], [2.95, 8.53, 29.24], [3.02, 15.83, 40.44], [3.02, 19.05, 40.62], [1.01, 18.31, 38.69], [1.0, 15.4, 38.62], [3.02, 15.87, 36.75], [3.02, 18.72, 36.76], [1.01, 18.21, 34.9], [1.01, 15.35, 34.9], [2.97, 15.86, 33.05], [3.02, 18.72, 33.03], [1.0, 18.27, 31.12], [0.87, 15.37, 31.14], [2.78, 15.72, 29.25], [3.1, 18.99, 29.24]], "relaxed_positions_A": [[4.03, 2.32, 7.38], [2.01, 1.16, 7.95], [4.03, 0.0, 10.04], [4.03, 2.33, 12.13], [2.01, 1.16, 12.74], [4.03, 2.33, 14.52], [2.01, 1.16, 15.14], [0.0, 0.0, 17.17], [4.03, 2.33, 19.21], [2.01, 1.16, 19.83], [4.03, 2.33, 21.6], [2.01, 1.16, 22.24], [4.02, 0.11, 24.28], [3.58, 2.37, 26.75], [1.54, 0.87, 27.24], [2.01, 5.81, 7.38], [4.03, 4.65, 7.95], [2.01, 3.49, 10.04], [2.01, 5.81, 12.13], [0.0, 4.65, 12.74], [2.01, 5.81, 14.52], [0.0, 4.65, 15.14], [2.01, 3.49, 17.17], [2.01, 5.81, 19.21], [0.0, 4.65, 19.83], [2.01, 5.81, 21.6], [4.01, 4.64, 22.22], [1.82, 3.4, 24.47], [1.62, 5.86, 26.16], [3.59, 5.15, 27.17], [4.03, 9.3, 7.38], [2.01, 8.14, 7.95], [4.03, 6.98, 10.04], [4.03, 9.3, 12.13], [2.01, 8.14, 12.74], [4.03, 9.3, 14.52], [2.01, 8.14, 15.14], [4.03, 6.98, 17.17], [4.03, 9.3, 19.21], [2.01, 8.14, 19.83], [4.03, 9.3, 21.6], [1.98, 8.16, 22.21], [3.86, 6.93, 24.11], [3.89, 9.2, 26.17], [1.83, 8.06, 26.5], [2.01, 12.79, 7.38], [4.03, 11.63, 7.95], [2.01, 10.47, 10.04], [2.01, 12.79, 12.13], [4.03, 11.63, 12.74], [2.01, 12.79, 14.52], [4.03, 11.63, 15.14], [2.01, 10.47, 17.17], [2.01, 12.79, 19.21], [4.03, 11.63, 19.83], [2.01, 12.79, 21.6], [4.03, 11.62, 22.24], [2.02, 10.57, 24.28], [2.47, 12.84, 26.75], [0.48, 11.34, 27.24], [4.03, 16.28, 7.38], [2.01, 15.12, 7.95], [4.03, 13.96, 10.04], [4.03, 16.28, 12.13], [2.01, 15.12, 12.74], [4.03, 16.28, 14.52], [2.01, 15.12, 15.14], [4.03, 13.95, 17.17], [4.03, 16.28, 19.21], [2.01, 15.12, 19.83], [4.03, 16.28, 21.6], [2.03, 15.11, 22.22], [0.19, 13.87, 24.47], [0.4, 16.33, 26.16], [2.45, 15.6, 27.17], [2.01, 19.77, 7.38], [4.03, 18.61, 7.95], [2.01, 17.45, 10.04], [2.01, 19.77, 12.13], [4.03, 18.61, 12.74], [2.01, 19.77, 14.52], [4.03, 18.61, 15.14], [2.01, 17.44, 17.17], [2.01, 19.77, 19.21], [4.03, 18.61, 19.83], [2.01, 19.77, 21.6], [0.03, 18.63, 22.21], [2.18, 17.4, 24.11], [2.15, 19.66, 26.17], [0.18, 18.53, 26.51], [1.01, 10.58, 40.39], [1.01, 13.8, 40.57], [3.02, 13.05, 38.65], [3.02, 10.15, 38.58], [1.01, 10.62, 36.7], [1.01, 13.46, 36.72], [3.02, 12.96, 34.86], [3.02, 10.1, 34.86], [0.97, 10.62, 33.0], [0.93, 13.45, 32.98], [2.86, 12.97, 31.07], [2.93, 10.12, 31.1], [0.79, 10.7, 29.14], [0.71, 13.64, 29.16], [1.01, 0.11, 40.39], [1.01, 3.33, 40.57], [3.02, 2.59, 38.65], [3.02, 20.62, 38.58], [1.01, 0.15, 36.7], [1.01, 3.0, 36.72], [3.02, 2.49, 34.86], [3.02, 20.56, 34.86], [1.04, 0.15, 33.0], [1.08, 2.98, 32.98], [3.18, 2.51, 31.07], [3.11, 20.59, 31.1], [1.23, 0.24, 29.14], [1.3, 3.18, 29.16], [3.02, 5.34, 40.39], [3.02, 8.57, 40.57], [1.01, 7.82, 38.65], [1.01, 4.92, 38.58], [3.02, 5.39, 36.7], [3.02, 8.23, 36.72], [1.01, 7.72, 34.86], [1.01, 4.86, 34.86], [3.08, 5.36, 32.96], [3.03, 8.21, 32.95], [1.01, 7.78, 31.01], [1.16, 4.88, 31.04], [3.29, 5.27, 29.13], [2.95, 8.56, 29.15], [3.02, 15.81, 40.39], [3.02, 19.03, 40.57], [1.01, 18.29, 38.65], [1.01, 15.38, 38.58], [3.02, 15.85, 36.7], [3.02, 18.7, 36.72], [1.01, 18.19, 34.86], [1.01, 15.33, 34.86], [2.96, 15.83, 32.96], [3.02, 18.68, 32.95], [1.01, 18.24, 31.01], [0.85, 15.35, 31.04], [2.75, 15.73, 29.13], [3.1, 19.03, 29.15]], "largest_force_eV_per_A": 0.021}, "run_times": ["structure search with the learned potential PET-MAD and D3 (146 atoms): 169 s on 16 vCPUs (AMD EPYC).", "r²SCAN+rVV10 potentials and edges of a bulk crystal in our DFT code (5 atoms): 7 s on 16 vCPUs (AMD EPYC).", "HSE06 band edges of a bulk crystal in our DFT code (5 atoms): 22 s on 16 vCPUs (AMD EPYC).", "r²SCAN+rVV10 relaxation of a slab in our DFT code, 3 runs (56 to 146 atoms): 89 to 855 s each on 16 vCPUs (AMD EPYC).", "r²SCAN+rVV10 single point of a slab in our DFT code (146 atoms): 262 s on 60 vCPUs (Intel Xeon).", "r²SCAN+rVV10 single point of a slab in our DFT code, 2 runs (56 to 90 atoms): 49 to 65 s each on 16 vCPUs (AMD EPYC, Intel Xeon)."]}